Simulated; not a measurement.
{"property": "ideal shear strength", "host": "HfSi2", "host_structure": "C49", "load": "shear on (1 0 0) along [0 0 1]", "series": ["Ideal strengths of C49 HfSi2", "The ideal strength of C49 crystals in shear on (1 0 0) along [0 0 1]"], "definition": "The crystal's (1 0 0) planes, whose normal is z, are sheared evenly towards [0 0 1], which is x, with its atoms and the other five stresses relaxed. The ideal strength is the first peak of the true stress against the engineering strain, along a path that keeps the cell's periodicity and the symmetry that the load leaves. It is an upper bound for a crystal with no defects, and real ones usually fail far below it.", "method": "r²SCAN, PBEsol and RPBE each relaxed the crystal and followed its own path, in VASP 6.6.1 (a patched build), in a cell of 6 atoms with 1,280 k-points and Methfessel–Paxton smearing of 0.2 eV. All values are from plane waves to 600 eV and the PAW datasets Hf_sv_GW and Si. Stresses were corrected for the basis's Pulay stress. An optimiser of ours relaxed whatever the load's symmetry leaves free, until what was left should change the stress by about 1% or 0.02 GPa, though a point, even the peak, can be some 6% high where the crystal is about to give way. The highest point was then nudged, within that symmetry, and relaxed again more tightly. A fall of under 2% or 0.12 GPa isn't counted as a peak. The peak is the highest calculated point, so its strain can be off by half a step, and its stress can be about 2% low. The runs had no spin, and at the highest stress a start from parallel moments found no lower state. r²SCAN's path was tested near its highest stress, and further back if it was unstable there. The test took the phonons by finite displacements (Phonopy), at the 6 wavevectors of a supercell of 36 atoms with 96 k-points, and long waves in every direction from the elastic constants under that stress. It misses instabilities at other wavevectors, and any that has healed by that strain. Wavevectors are in the conventional cell's reciprocal vectors. A long wave's stiffness isn't given where a phonon at Γ is imaginary. There is no spin–orbit coupling, zero-point motion or temperature.", "known_errors": "On the cases calculated so far, the main method missed its check against published measurements, most of them taken from abstracts or at second hand: a crystal's lowest limit in shear differed from the stress at an indenter's first pop-in by 38% (1.9 GPa) at the median of 22 crystals, and was the higher in 12, and the order was right in 83% of the pairs whose measurements differ by over 30%. In a sample of cases, a finer k-mesh with less smearing moved most peaks by under 1%, but several metals' by up to 7%. Where a curve pauses, the mesh can also decide whether that pause counts as the first peak, and so change the value severalfold. Single points in a second code, our DFT code, on the same structures gave most peak stresses within 2%, and all over 1 GPa within 6%. A metal's first slope is less certain than its peak. ", "peak_stress_GPa": {"r2SCAN": 18.0, "PBEsol": 18.6, "RPBE": 15.7}, "agreement": "The methods span 2.9 GPa, or 17% of their mean size.", "strain_at_the_peak_percent": {"r2SCAN": 24.5, "PBEsol": 24.5, "RPBE": 24.5}, "how_the_path_ends": {"r2SCAN, PBEsol and RPBE": "The stress passes through a smooth peak."}, "earlier_instability": "In r²SCAN the path becomes unstable at very roughly 10.6% strain and 12.4 GPa, which is 69% of its highest stress, by a long elastic wave that runs along about (-0.7, 0, 0.7) in x, y and z and moves the atoms along (0, -1, 0), or else by a phonon at Γ, which is imaginary in the same test. The tests place it only between 12.3 and 15.1 GPa. Beyond that the crystal would leave this path. It may fail there, or turn into a less symmetric form that carries more, which wasn't followed.", "peak_stress_over_modulus_under_this_load_r2SCAN": 0.14, "unstrained_crystal": {"space_group": "Cmcm (63)", "conventional_cell_to_which_the_indices_refer": {"r2SCAN": {"a_ang": 3.656, "b_ang": 14.596, "c_ang": 3.642}, "PBEsol": {"a_ang": 3.654, "b_ang": 14.371, "c_ang": 3.639}, "RPBE": {"a_ang": 3.704, "b_ang": 14.72, "c_ang": 3.676}}, "modulus_under_this_load_from_the_elastic_constants_r2SCAN_GPa": 129, "the_same_from_a_parabola_through_the_path's_first_three_points_r2SCAN_GPa": 129, "structure_r2SCAN": {"cell_ang": [[0.0, 7.298, 1.828], [0.0, -7.298, 1.828], [3.642, 0.0, 0.0]], "atoms_ang": ["Hf 0.910 5.754 1.828", "Hf 2.731 -5.754 1.828", "Si 0.910 -3.646 1.828", "Si 2.731 3.646 1.828", "Si 0.910 0.774 1.828", "Si 2.731 -0.774 1.828"]}}, "path_r2SCAN": {"columns": ["strain_percent", "stress_GPa", "energy_meV_per_atom", "volume_change_percent", "strain_along_z_percent", "the_Si–Si_bond_that_stretches_most_ang"], "rows": ["0.0 | 0.0 | 0.0 | 0.0 | 0.0 | 2.58", "1.4 | 1.8 | 1.3 | 0.0 | 0.0 | 2.599", "3.5 | 4.45 | 7.9 | 0.2 | 0.2 | 2.628", "7.0 | 8.62 | 31.1 | 0.7 | 0.7 | 2.682", "10.5 | 12.3 | 68.1 | 1.6 | 1.4 | 2.741", "14.0 | 15.1 | 116.1 | 2.7 | 2.5 | 2.807", "17.5 | 16.9 | 171.3 | 3.9 | 3.9 | 2.881", "21.0 | 17.8 | 230.0 | 5.3 | 5.3 | 2.959", "24.5 | 18.0 | 289.7 | 6.8 | 6.9 | 3.039", "28.0 | 17.4 | 347.1 | 8.4 | 8.5 | 3.124"]}, "tests_of_stability_r2SCAN": {"columns": ["strain_percent", "lowest_phonon", "stiffness_of_the_softest_long_wave_GPa"], "rows": ["7.0 | 2.89 THz at q = (0.333, 1, 0.167) | 67.2", "10.5 | 2.56 THz at q = (0.333, 1, 0.167) | 57.6", "14.0 | 0.44i THz at Γ | –", "21.0 | 2.53i THz at Γ | –"]}, "path_PBEsol_strain_percent_and_stress_GPa": "0.0 0.0; 1.4 1.91; 3.5 4.72; 7.0 9.1; 10.5 12.8; 14.0 15.5; 17.5 17.4; 21.0 18.5; 24.5 18.6; 28.0 17.9", "path_RPBE_strain_percent_and_stress_GPa": "0.0 0.0; 1.4 1.62; 3.5 4.0; 7.0 7.74; 10.5 11.0; 14.0 13.3; 17.5 14.8; 21.0 15.6; 24.5 15.7; 28.0 15.2", "at_the_highest_stress_r2SCAN": {"space_group": "C2/c (15)", "stresses_xx_yy_zz_yz_xz_xy_GPa_tension_positive": [-0.01, 0.0, 0.01, 0.0, 18.0, 0.0], "bonds_in_the_cell_with_their_lengths_unstrained_and_here_ang": ["2 Si–Si: 2.58 to 3.04", "4 Hf–Si: 2.69 to 3.14", "4 Hf–Si: 2.95 to 3.01", "4 Hf–Si: 2.79 to 2.83", "4 Hf–Si: 2.79 to 2.78", "2 Si–Si: 2.39 to 2.38", "4 Hf–Si: 2.69 to 2.54", "2 Si–Si: 2.58 to 2.42"], "structure": {"cell_ang": [[0.448, 7.065, 1.954], [0.448, -7.065, 1.954], [3.758, 0.0, 0.0]], "atoms_ang": ["Hf 1.387 5.554 1.954", "Hf 3.267 -5.554 1.954", "Si 1.387 -3.503 1.954", "Si 3.267 3.503 1.954", "Si 1.387 0.734 1.954", "Si 3.267 -0.734 1.954"]}}, "run_times": ["r²SCAN relaxation of the crystal, in VASP (6 atoms): 1,056 s on 32 vCPUs (AMD EPYC).", "r²SCAN relaxations along the path, in VASP, 2 runs (6 atoms): 617 to 1,287 s each on 32 vCPUs (AMD EPYC, Intel Xeon).", "r²SCAN single point at the peak, and a trial of moments, in VASP (6 atoms): 705 s on 32 vCPUs (AMD EPYC).", "r²SCAN phonons and stiffness of the unstrained crystal, in VASP (36 atoms): 3,408 s on 32 vCPUs (Intel Xeon).", "r²SCAN phonons and stiffness of the strained crystal, in VASP, 4 runs (36 atoms): 6,741 to 8,235 s each on 32 vCPUs (AMD EPYC).", "PBEsol relaxation of the crystal, in VASP (6 atoms): 187 s on 32 vCPUs (Intel Xeon).", "PBEsol relaxations along the path, in VASP, 2 runs (6 atoms): 452 to 1,210 s each on 32 vCPUs (AMD EPYC, Intel Xeon).", "RPBE relaxation of the crystal, in VASP (6 atoms): 178 s on 32 vCPUs (AMD EPYC).", "RPBE relaxations along the path, in VASP (6 atoms): 899 s on 32 vCPUs (AMD EPYC)."]}